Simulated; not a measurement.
{"material": "I-42d AgGaSe₂(110) on Pnma GeS(100)", "family": "junctions of semiconductors and insulators", "design": {"substrate": "GeS", "film": "AgGaSe2", "fit": 1}, "method": "One abrupt interface between two stoichiometric slabs in vacuum, at 0 K, with the film strained to the substrate. Indices are on the axes of each space group's standard setting. Each crystal was relaxed beforehand in r²SCAN+rVV10 in VASP. The learned potential PET-MAD ranked its faces and endings, and with D3 chose the arrangement, and but for magnetic metals and some other magnets set the film's thinning and inner displacements and each slab's far face, which DFT holds as they are. r²SCAN+rVV10 in our DFT code (PAW, 480 eV, dipole correction) relaxed up to 6 Å on each side of the interface, and the same atoms of each slab alone, for up to three pairs of endings. The values are those of the pair with the highest work of separation less the cost of its two cuts, which is the potential's less what the bare slabs gain in DFT. Band edges are those of the unstrained bulk crystals in HSE06, plus any spin–orbit shift from r²SCAN in VASP, lined up by the atoms' potentials in each slab's middle, and followed to the interface along any field there.", "check_against_measurements": {"summary": "The valence offsets were compared with published measurements on 103 pairs, whatever face was measured, and the conduction offsets on 40, many of them derived from measured gaps. They were 0.91 and 0.93 eV off (root mean square). Half of the valence offsets were within 0.38 eV, but 19 missed by over 1 eV, and the worst by 3.9 eV. Sorted afterwards, those with a face that is said to be made neutral by a partly filled plane, or with a warning of a field, did no better than predicting no change, and those with a gap of over 6 eV were about 1.2 eV off. The work and the dipole are unchecked. About a fifth of the library was added after this comparison: most of its magnets, ordered alloys and semimetals, every crystal of over 24 atoms, and those with Pr, Nd or a noble gas.", "properties": {"valence offset": {"bar": "missed, with a mean error in a change of 0.92 eV, against a bar of 0.35 and 1.76 for predicting no change", "least_change_taken_as_resolved": "0.95 eV"}, "conduction offset": {"bar": "missed, with a mean error in a change of 0.70 eV, against a bar of 0.35 and 1.42 for predicting no change", "least_change_taken_as_resolved": "0.95 eV"}}}, "known_limit": "Our DFT code often warns that a k-mesh, which is shifted off Γ, lacks the crystal's symmetry. For 107 bulk crystals with that warning, the HSE06 gaps were within 0.1 eV of VASP's. Its effect on the slabs is untested.", "warnings": ["Nothing tests how far the two crystals would react in time, or whether this interface could be grown. Other faces, endings or oxygen contents can give very different values."], "substrate": {"formula": "GeS", "space_group": "Pnma", "lattice_lengths_A": [10.519, 3.602, 4.409], "face": "(100)", "cells_in_the_ending": 1, "outer_planes_before_relaxing": "GeS, GeS at 2.5 Å", "on_the_relaxed_bare_face": "each element's outermost atom lies at a depth of 0.0 Å for Ge and 0.3 Å for S", "hse06_gap_eV": 1.69, "r2scan_rvv10_gap_without_spin_orbit_coupling_eV": 1.3, "spin_orbit_coupling_included": true, "bare_ionisation_energy_eV": 5.16, "bare_electron_affinity_eV": 3.47}, "film": {"formula": "AgGaSe2", "space_group": "I-42d", "lattice_lengths_A": [5.982, 5.982, 10.955], "face": "(110)", "cells_in_the_ending": 1, "outer_planes_before_relaxing": "AgGaSe₂, AgGaSe₂ at 2.2 Å", "on_the_relaxed_bare_face": "each element's outermost atom lies at a depth of 0.0 Å for Se, 1.1 Å for Ga and 1.1 Å for Ag", "note": "The lattice lengths are the unstrained crystal's, and the bare levels the strained film's.", "hse06_gap_eV": 1.39, "r2scan_rvv10_gap_without_spin_orbit_coupling_eV": 0.83, "spin_orbit_coupling_included": true, "bare_ionisation_energy_eV": 5.96, "bare_electron_affinity_eV": 4.57}, "fit": "2 cells of AgGaSe₂(110) on 6 of GeS(100), with [1-10] along [001], in 95.3 Å² and 208 atoms; the film is strained by +4.2% and −1.4% in the plane and −0.9% along its normal", "values": {"valence_offset_eV": -0.43, "conduction_offset_eV": -0.73, "work_of_separation_J_per_m2": 0.29, "shortest_distance_across_A": 2.68, "interface_dipole_eV": 0.38, "alignment": "staggered (type II), with the lower conduction edge in AgGaSe₂ and the higher valence edge in GeS"}, "standard_errors": {}, "definitions": {"valence_offset_eV": "The film's valence edge less the substrate's.", "conduction_offset_eV": "The film's conduction edge less the substrate's.", "work_of_separation_J_per_m2": "The energy to part the interface into two relaxed slabs, with the film still strained.", "shortest_distance_across_A": "The shortest distance between an atom of the substrate and one of the film.", "interface_dipole_eV": "How far joining raises the film's levels against the substrate's, from where a common vacuum level puts them."}, "search": ["the learned potential PET-MAD, with D3's dispersion, relaxed 32 placings, and has a work of separation of 0.28 J/m² for this one", "GeS ends, before relaxing and in one cell of its face, in GeS, GeS at 2.5 Å", "AgGaSe₂ ends, before relaxing and in one cell of its face, in AgGaSe₂, AgGaSe₂ at 2.2 Å"], "other_endings": [], "bonding": "shortest distance across 2.68 Å (Ag–Ge, the film's atom first); contacts within 1.17 times their covalent radii and 0.7 Å of both atoms' shortest: Ag–Ge 1.0 per nm² at 2.68 Å", "structure": {"cell_A": [[0.0, 8.819, 0.0], [-10.806, 0.0, 0.0], [0.0, 0.0, 61.44]], "symbols": "Ge S S Ge Ge S S Ge Ge S S Ge Ge S S Ge Ge S S Ge Ge S S Ge Ge S S Ge Ge S S Ge Ge S S Ge Ge S S Ge Ge S S Ge Ge S S Ge Ge S S Ge Ge S S Ge Ge S S Ge Ge S S Ge Ge S S Ge Ge S S Ge Ge S S Ge Ge S S Ge Ge S S Ge Ge S S Ge Ge S S Ge Ge S S Ge Ge S S Ge Ge S S Ge Ge S S Ge Ge S S Ge Ge S S Ge Ge S S Ge Se Ag Ga Se Se Ag Ga Se Se Ag Ga Se Se Ag Ga Se Se Ag Ga Se Se Ag Ga Se Se Ag Ga Se Se Ag Ga Se Se Ag Ga Se Se Ag Ga Se Se Ag Ga Se Se Ag Ga Se Se Ag Ga Se Se Ag Ga Se Se Ag Ga Se Se Ag Ga Se Se Ag Ga Se Se Ag Ga Se Se Ag Ga Se Se Ag Ga Se Se Ag Ga Se Se Ag Ga Se", "substrate_atoms": 120, "positions_from_the_learned_potential_A": [[-4.5, 2.65, 6.56], [-6.3, 4.25, 6.87], [-4.5, 2.06, 8.9], [-6.3, 0.46, 9.2], [-4.5, 3.83, 11.93], [-6.3, 2.24, 12.22], [-4.5, 0.03, 14.29], [-6.3, 1.63, 14.59], [-4.5, 2.78, 17.18], [-6.3, 4.38, 17.48], [-4.5, 2.17, 19.55], [-6.3, 0.58, 19.85], [-4.5, 3.83, 22.44], [-6.3, 2.24, 22.74], [-4.5, 0.03, 24.81], [-6.3, 1.63, 25.1], [-4.49, 2.65, 27.84], [-6.3, 4.25, 28.13], [-4.51, 2.06, 30.2], [-6.34, 0.46, 30.49], [-4.5, 7.06, 6.56], [-6.3, 8.66, 6.87], [-4.5, 6.47, 8.9], [-6.3, 4.87, 9.2], [-4.5, 8.24, 11.93], [-6.3, 6.64, 12.22], [-4.5, 4.44, 14.29], [-6.3, 6.03, 14.59], [-4.5, 7.19, 17.18], [-6.3, 8.79, 17.48], [-4.5, 6.58, 19.55], [-6.3, 4.99, 19.85], [-4.5, 8.24, 22.44], [-6.3, 6.64, 22.74], [-4.5, 4.44, 24.81], [-6.3, 6.03, 25.1], [-4.51, 7.05, 27.83], [-6.3, 8.66, 28.11], [-4.53, 6.45, 30.16], [-6.32, 4.86, 30.48], [-0.9, 2.65, 6.56], [-2.7, 4.25, 6.87], [-0.9, 2.06, 8.9], [-2.7, 0.46, 9.2], [-0.9, 3.83, 11.93], [-2.7, 2.24, 12.22], [-0.9, 0.03, 14.29], [-2.7, 1.63, 14.59], [-0.9, 2.78, 17.18], [-2.7, 4.38, 17.48], [-0.9, 2.17, 19.55], [-2.7, 0.58, 19.85], [-0.9, 3.83, 22.44], [-2.7, 2.24, 22.74], [-0.9, 0.03, 24.81], [-2.7, 1.63, 25.1], [-0.91, 2.64, 27.87], [-2.69, 4.25, 28.08], [-0.9, 2.05, 30.22], [-2.73, 0.47, 30.54], [-0.9, 7.06, 6.56], [-2.7, 8.66, 6.87], [-0.9, 6.47, 8.9], [-2.7, 4.87, 9.2], [-0.9, 8.24, 11.93], [-2.7, 6.64, 12.22], [-0.9, 4.44, 14.29], [-2.7, 6.03, 14.59], [-0.9, 7.19, 17.18], [-2.7, 8.79, 17.48], [-0.9, 6.58, 19.55], [-2.7, 4.99, 19.85], [-0.9, 8.24, 22.44], [-2.7, 6.64, 22.74], [-0.9, 4.44, 24.81], [-2.7, 6.03, 25.1], [-0.91, 7.05, 27.86], [-2.71, 8.65, 28.18], [-0.87, 6.46, 30.21], [-2.71, 4.84, 30.51], [-8.11, 2.65, 6.56], [-9.9, 4.25, 6.87], [-8.1, 2.06, 8.9], [-9.9, 0.46, 9.2], [-8.1, 3.83, 11.93], [-9.91, 2.24, 12.22], [-8.1, 0.03, 14.29], [-9.91, 1.63, 14.59], [-8.1, 2.78, 17.18], [-9.91, 4.38, 17.48], [-8.1, 2.17, 19.55], [-9.91, 0.58, 19.85], [-8.1, 3.83, 22.44], [-9.91, 2.24, 22.74], [-8.1, 0.03, 24.81], [-9.91, 1.63, 25.1], [-8.11, 2.68, 27.74], [-9.92, 4.25, 28.22], [-8.1, 2.06, 30.03], [-9.88, 0.49, 30.47], [-8.11, 7.06, 6.56], [-9.9, 8.66, 6.87], [-8.1, 6.47, 8.9], [-9.9, 4.87, 9.2], [-8.1, 8.24, 11.93], [-9.91, 6.64, 12.22], [-8.1, 4.44, 14.29], [-9.91, 6.03, 14.59], [-8.1, 7.19, 17.18], [-9.91, 8.79, 17.48], [-8.1, 6.58, 19.55], [-9.91, 4.99, 19.85], [-8.1, 8.24, 22.44], [-9.91, 6.64, 22.74], [-8.1, 4.44, 24.81], [-9.91, 6.03, 25.1], [-8.11, 7.08, 27.78], [-9.92, 8.66, 28.14], [-8.1, 6.47, 30.11], [-9.88, 4.94, 30.52], [-7.97, 2.4, 54.88], [-8.92, 0.25, 53.81], [-3.56, 8.6, 53.83], [-8.06, 6.37, 54.22], [-5.47, 8.64, 52.39], [-1.61, 6.57, 52.44], [-1.3, 2.13, 52.27], [-0.07, 0.02, 52.1], [-8.1, 6.67, 50.28], [-4.0, 8.74, 50.17], [-9.45, 8.69, 50.16], [-8.14, 1.94, 50.05], [-0.02, 8.54, 48.19], [-1.3, 2.08, 48.06], [-1.34, 6.49, 48.06], [-5.43, 0.03, 47.94], [-8.13, 2.24, 46.09], [-9.41, 8.7, 45.97], [-4.04, 8.7, 45.97], [-8.13, 6.34, 45.84], [-5.43, 8.54, 44.0], [-1.3, 6.49, 43.87], [-1.34, 2.08, 43.87], [-0.02, 0.03, 43.75], [-8.13, 6.65, 41.9], [-4.01, 8.7, 41.78], [-9.44, 8.7, 41.78], [-8.13, 1.93, 41.65], [-0.02, 8.54, 39.8], [-1.3, 2.08, 39.68], [-1.34, 6.49, 39.68], [-5.43, 0.03, 39.56], [-8.23, 2.24, 37.79], [-9.54, 8.71, 37.48], [-4.05, 8.72, 37.58], [-8.17, 6.4, 37.5], [-5.39, 8.49, 35.59], [-1.45, 6.22, 35.49], [-1.29, 2.09, 35.49], [-0.18, 8.75, 35.24], [-8.08, 6.72, 33.52], [-9.4, 4.25, 33.06], [-9.04, 0.06, 33.88], [-7.99, 1.97, 33.18], [-2.57, 6.8, 54.88], [-3.52, 4.66, 53.81], [-8.97, 4.19, 53.83], [-2.66, 1.96, 54.22], [-0.06, 4.23, 52.39], [-7.02, 2.17, 52.44], [-6.7, 6.54, 52.27], [-5.47, 4.43, 52.1], [-2.7, 2.26, 50.28], [-9.4, 4.33, 50.17], [-4.05, 4.28, 50.16], [-2.74, 6.35, 50.05], [-5.43, 4.14, 48.19], [-6.71, 6.49, 48.06], [-6.74, 2.08, 48.06], [-0.02, 4.44, 47.94], [-2.72, 6.65, 46.09], [-4.01, 4.29, 45.97], [-9.44, 4.29, 45.97], [-2.73, 1.93, 45.84], [-0.02, 4.14, 44.0], [-6.71, 2.08, 43.87], [-6.74, 6.49, 43.87], [-5.43, 4.44, 43.75], [-2.72, 2.24, 41.9], [-9.41, 4.29, 41.78], [-4.04, 4.29, 41.78], [-2.73, 6.34, 41.65], [-5.43, 4.14, 39.8], [-6.71, 6.49, 39.68], [-6.74, 2.08, 39.68], [-0.02, 4.44, 39.56], [-2.75, 6.65, 37.72], [-4.04, 4.3, 37.53], [-9.46, 4.33, 37.57], [-2.71, 1.96, 37.45], [-10.69, 4.09, 35.5], [-7.0, 1.78, 35.57], [-6.78, 6.48, 35.53], [-5.68, 4.31, 35.42], [-2.64, 2.44, 33.52], [-3.56, 8.77, 33.64], [-3.72, 4.49, 34.15], [-2.72, 6.33, 33.19]], "relaxed_positions_A": [[-4.5, 2.65, 6.56], [-6.3, 4.25, 6.87], [-4.5, 2.06, 8.9], [-6.3, 0.46, 9.2], [-4.5, 3.83, 11.93], [-6.3, 2.24, 12.22], [-4.5, 0.03, 14.29], [-6.3, 1.63, 14.59], [-4.5, 2.78, 17.18], [-6.3, 4.38, 17.48], [-4.5, 2.17, 19.55], [-6.3, 0.58, 19.85], [-4.5, 3.83, 22.44], [-6.3, 2.24, 22.74], [-4.5, 0.03, 24.81], [-6.3, 1.63, 25.1], [-4.49, 2.67, 27.82], [-6.3, 4.26, 28.12], [-4.51, 2.07, 30.19], [-6.33, 0.47, 30.47], [-4.5, 7.06, 6.56], [-6.3, 8.66, 6.87], [-4.5, 6.47, 8.9], [-6.3, 4.87, 9.2], [-4.5, 8.24, 11.93], [-6.3, 6.64, 12.22], [-4.5, 4.44, 14.29], [-6.3, 6.03, 14.59], [-4.5, 7.19, 17.18], [-6.3, 8.79, 17.48], [-4.5, 6.58, 19.55], [-6.3, 4.99, 19.85], [-4.5, 8.24, 22.44], [-6.3, 6.64, 22.74], [-4.5, 4.44, 24.81], [-6.3, 6.03, 25.1], [-4.51, 7.07, 27.8], [-6.3, 8.66, 28.1], [-4.52, 6.45, 30.14], [-6.32, 4.87, 30.46], [-0.9, 2.65, 6.56], [-2.7, 4.25, 6.87], [-0.9, 2.06, 8.9], [-2.7, 0.46, 9.2], [-0.9, 3.83, 11.93], [-2.7, 2.24, 12.22], [-0.9, 0.03, 14.29], [-2.7, 1.63, 14.59], [-0.9, 2.78, 17.18], [-2.7, 4.38, 17.48], [-0.9, 2.17, 19.55], [-2.7, 0.58, 19.85], [-0.9, 3.83, 22.44], [-2.7, 2.24, 22.74], [-0.9, 0.03, 24.81], [-2.7, 1.63, 25.1], [-0.91, 2.66, 27.84], [-2.69, 4.26, 28.07], [-0.91, 2.04, 30.2], [-2.73, 0.47, 30.5], [-0.9, 7.06, 6.56], [-2.7, 8.66, 6.87], [-0.9, 6.47, 8.9], [-2.7, 4.87, 9.2], [-0.9, 8.24, 11.93], [-2.7, 6.64, 12.22], [-0.9, 4.44, 14.29], [-2.7, 6.03, 14.59], [-0.9, 7.19, 17.18], [-2.7, 8.79, 17.48], [-0.9, 6.58, 19.55], [-2.7, 4.99, 19.85], [-0.9, 8.24, 22.44], [-2.7, 6.64, 22.74], [-0.9, 4.44, 24.81], [-2.7, 6.03, 25.1], [-0.91, 7.07, 27.82], [-2.71, 8.66, 28.16], [-0.89, 6.48, 30.18], [-2.7, 4.85, 30.46], [-8.11, 2.65, 6.56], [-9.9, 4.25, 6.87], [-8.1, 2.06, 8.9], [-9.9, 0.46, 9.2], [-8.1, 3.83, 11.93], [-9.91, 2.24, 12.22], [-8.1, 0.03, 14.29], [-9.91, 1.63, 14.59], [-8.1, 2.78, 17.18], [-9.91, 4.38, 17.48], [-8.1, 2.17, 19.55], [-9.91, 0.58, 19.85], [-8.1, 3.83, 22.44], [-9.91, 2.24, 22.74], [-8.1, 0.03, 24.81], [-9.91, 1.63, 25.1], [-8.11, 2.69, 27.72], [-9.92, 4.25, 28.22], [-8.11, 2.05, 30.02], [-9.89, 0.49, 30.45], [-8.11, 7.06, 6.56], [-9.9, 8.66, 6.87], [-8.1, 6.47, 8.9], [-9.9, 4.87, 9.2], [-8.1, 8.24, 11.93], [-9.91, 6.64, 12.22], [-8.1, 4.44, 14.29], [-9.91, 6.03, 14.59], [-8.1, 7.19, 17.18], [-9.91, 8.79, 17.48], [-8.1, 6.58, 19.55], [-9.91, 4.99, 19.85], [-8.1, 8.24, 22.44], [-9.91, 6.64, 22.74], [-8.1, 4.44, 24.81], [-9.91, 6.03, 25.1], [-8.11, 7.1, 27.75], [-9.92, 8.67, 28.12], [-8.1, 6.49, 30.09], [-9.88, 4.98, 30.51], [-7.98, 2.4, 54.87], [-8.93, 0.25, 53.8], [-3.57, 8.6, 53.82], [-8.07, 6.38, 54.22], [-5.47, 8.65, 52.39], [-1.62, 6.58, 52.43], [-1.3, 2.13, 52.26], [-0.07, 0.02, 52.1], [-8.11, 6.67, 50.27], [-4.01, 8.74, 50.16], [-9.46, 8.7, 50.15], [-8.15, 1.94, 50.04], [-0.03, 8.55, 48.18], [-1.31, 2.09, 48.06], [-1.34, 6.5, 48.06], [-5.43, 0.04, 47.94], [-8.13, 2.24, 46.08], [-9.41, 8.71, 45.96], [-4.04, 8.7, 45.96], [-8.14, 6.35, 45.84], [-5.43, 8.55, 43.99], [-1.31, 6.49, 43.86], [-1.34, 2.09, 43.87], [-0.03, 0.04, 43.74], [-8.13, 6.65, 41.89], [-4.01, 8.71, 41.77], [-9.45, 8.7, 41.77], [-8.14, 1.94, 41.64], [-0.03, 8.55, 39.8], [-1.31, 2.09, 39.67], [-1.34, 6.5, 39.67], [-5.43, 0.04, 39.55], [-8.22, 2.24, 37.77], [-9.55, 8.72, 37.46], [-4.04, 8.72, 37.58], [-8.18, 6.4, 37.49], [-5.39, 8.49, 35.59], [-1.44, 6.23, 35.45], [-1.3, 2.1, 35.47], [-0.18, 8.76, 35.23], [-8.07, 6.73, 33.5], [-9.38, 4.25, 33.04], [-9.03, 0.08, 33.87], [-7.97, 1.99, 33.18], [-2.58, 6.81, 54.87], [-3.53, 4.66, 53.8], [-8.97, 4.19, 53.82], [-2.67, 1.97, 54.22], [-0.07, 4.24, 52.39], [-7.02, 2.17, 52.43], [-6.71, 6.54, 52.26], [-5.48, 4.43, 52.1], [-2.7, 2.27, 50.27], [-9.41, 4.33, 50.16], [-4.05, 4.29, 50.15], [-2.75, 6.35, 50.04], [-5.43, 4.14, 48.18], [-6.71, 6.49, 48.06], [-6.75, 2.09, 48.06], [-0.03, 4.45, 47.94], [-2.73, 6.65, 46.08], [-4.01, 4.3, 45.96], [-9.45, 4.29, 45.96], [-2.73, 1.94, 45.84], [-0.03, 4.14, 43.99], [-6.71, 2.09, 43.86], [-6.75, 6.5, 43.87], [-5.43, 4.45, 43.74], [-2.73, 2.24, 41.89], [-9.41, 4.3, 41.77], [-4.04, 4.29, 41.77], [-2.73, 6.35, 41.64], [-5.43, 4.14, 39.8], [-6.71, 6.49, 39.67], [-6.75, 2.09, 39.67], [-0.03, 4.45, 39.55], [-2.73, 6.66, 37.71], [-4.03, 4.31, 37.53], [-9.46, 4.33, 37.56], [-2.72, 1.96, 37.44], [-10.7, 4.09, 35.5], [-6.98, 1.79, 35.54], [-6.79, 6.49, 35.51], [-5.66, 4.32, 35.43], [-2.66, 2.43, 33.5], [-3.6, 8.77, 33.59], [-3.73, 4.49, 34.11], [-2.73, 6.34, 33.18]], "largest_force_eV_per_A": 0.038}, "run_times": ["structure search with the learned potential PET-MAD and D3 (208 atoms): 575 s on 16 vCPUs (AMD EPYC).", "r²SCAN+rVV10 potentials and edges of a bulk crystal in our DFT code, 2 runs (8 atoms): 6 to 7 s each on 16 vCPUs (Intel Xeon).", "HSE06 band edges of a bulk crystal in our DFT code, 2 runs (8 atoms): 6 to 15 s each on 16 vCPUs (AMD EPYC).", "r²SCAN+rVV10 relaxation of a slab in our DFT code, 3 runs (88 to 208 atoms): 96 to 493 s each on 16 vCPUs (AMD EPYC).", "r²SCAN+rVV10 single point of a slab in our DFT code (208 atoms): 411 s on 60 vCPUs (Intel Xeon).", "r²SCAN+rVV10 single point of a slab in our DFT code, 2 runs (88 to 120 atoms): 72 to 92 s each on 16 vCPUs (AMD EPYC)."]}